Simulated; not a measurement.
{"material": "amorphous Ge₁₄Si₁₁Se₇₅", "family": "chalcogenide glasses", "design": {"Ge": 14, "As": 0, "Sb": 0, "Si": 11, "Ga": 0, "chalcogens": {"Se": 100}}, "nominal_atomic_percent": {"Ge": 14, "Si": 11, "Se": 75.0}, "method": "One small cell of this glass, which a learned potential quenched from the melt. r²SCAN-D3 in the DFT code relaxed the atoms without spin, in a cell whose volume the potential had set, and HSE06 was run on the result. A gap lies between a cell's highest filled and lowest empty levels at Γ. The gap without tail states leaves about four orbitals per hundred atoms out of each band. The formation energy is from the elements' crystals, with no correction. The quench is many orders of magnitude faster than any real melt's, and the glass has no hydrogen or pores, so a deposited film may be denser or lighter. This composition may crystallise or unmix when it is really melted. In tests r²SCAN-D3 lowered the potential's resting cells by 20 to 75 meV/atom, so the potential's structures are approximate.", "check_against_measurements": "None of these values has been checked against measurements.", "atoms_in_the_cell": {"Ge": 12, "Se": 60, "Si": 8}, "shows_crystalline_order": false, "formation_energy_ev_per_atom": -0.186, "r2scan_gap_ev": 0.536, "r2scan_gap_without_tail_states_ev": 1.639, "hse06_gap_ev": 0.906, "hse06_gap_without_tail_states_ev": 2.238, "relaxation": {"converged": true, "steps": 26, "energy_change_ev": -1.835, "largest_force_left_ev_per_angstrom": 0.063}, "structure_from_the_learned_potential": {"cubic_cell_side_angstrom": 13.864, "positions_angstrom": {"Ge": [[5.49, 3.393, 7.456], [2.331, 0.893, 12.631], [6.045, 1.158, 0.309], [2.156, 4.11, 11.013], [9.299, 4.29, 10.708], [12.684, 10.049, 7.239], [0.959, 12.935, 0.877], [0.96, 3.748, 4.049], [9.156, 1.088, 13.76], [7.326, 0.278, 8.45], [4.503, 12.095, 7.533], [1.756, 10.99, 6.857]], "Se": [[7.649, 3.889, 6.558], [7.312, 10.494, 1.809], [4.441, 12.278, 9.938], [9.299, 9.093, 12.474], [2.11, 12.242, 2.87], [4.505, 5.337, 8.479], [7.644, 2.902, 0.031], [1.097, 1.443, 0.717], [13.022, 4.289, 2.613], [7.998, 5.543, 3.157], [11.178, 7.882, 3.559], [9.699, 2.852, 3.03], [6.984, 8.612, 12.439], [6.376, 9.175, 10.241], [11.532, 4.132, 9.536], [2.782, 8.649, 2.917], [0.971, 4.889, 6.122], [12.504, 10.301, 13.474], [10.664, 1.049, 1.774], [9.357, 11.225, 2.557], [4.217, 10.026, 10.573], [10.899, 11.617, 7.632], [4.584, 1.546, 12.356], [13.139, 4.56, 12.914], [0.776, 1.431, 4.465], [6.199, 3.018, 3.258], [0.446, 6.91, 4.994], [10.999, 4.872, 5.845], [9.414, 1.383, 8.223], [3.879, 9.943, 6.705], [5.594, 1.723, 9.14], [7.625, 7.963, 2.697], [0.555, 8.51, 2.153], [4.973, 1.146, 2.427], [3.58, 10.641, 1.984], [4.472, 4.649, 10.713], [1.616, 4.809, 13.214], [2.039, 12.396, 12.692], [7.964, 12.774, 10.3], [8.799, 6.53, 9.719], [2.533, 13.236, 6.833], [8.24, 7.488, 6.298], [9.256, 10.653, 4.865], [0.584, 10.338, 8.821], [7.545, 13.194, 0.046], [0.921, 5.535, 9.58], [11.65, 7.9, 7.371], [0.037, 10.573, 5.267], [12.201, 7.64, 11.046], [6.548, 12.879, 6.597], [4.928, 6.115, 5.138], [3.879, 2.534, 5.918], [11.678, 12.594, 9.663], [1.46, 1.862, 10.628], [0.734, 9.287, 13.795], [2.824, 4.315, 2.718], [12.401, 1.558, 5.216], [9.941, 5.373, 12.88], [12.538, 12.228, 1.006], [10.652, 1.257, 11.884]], "Si": [[9.091, 8.421, 4.393], [12.853, 5.447, 10.802], [7.18, 5.737, 5.28], [10.025, 7.145, 11.497], [12.047, 6.853, 5.379], [9.877, 0.092, 10.054], [4.431, 4.038, 4.299], [11.602, 3.447, 4.155]]}}, "structure_relaxed_by_dft": {"cubic_cell_side_angstrom": 13.864, "positions_angstrom": {"Ge": [[5.464, 3.542, 7.479], [2.234, 0.996, 12.522], [5.987, 1.185, 0.454], [2.096, 4.322, 11.053], [9.297, 4.185, 10.623], [12.6, 9.852, 7.341], [1.267, 12.933, 0.785], [0.934, 3.674, 3.976], [9.267, 1.1, 13.636], [7.233, 0.366, 8.444], [4.327, 12.129, 7.655], [1.659, 10.84, 6.949]], "Se": [[7.635, 4.058, 6.597], [8.871, 11.333, 1.149], [4.491, 12.215, 10.047], [9.077, 9.123, 12.437], [3.081, 12.391, 2.254], [4.443, 5.476, 8.468], [7.638, 2.8, 13.673], [1.157, 1.457, 0.71], [12.921, 4.305, 2.653], [7.992, 5.747, 3.18], [11.114, 8.061, 3.73], [9.656, 2.486, 3.155], [6.827, 8.547, 12.717], [5.894, 8.617, 10.544], [11.568, 4.22, 9.524], [2.75, 8.624, 2.859], [0.857, 4.697, 6.113], [12.846, 10.279, 13.546], [10.826, 1.138, 1.565], [9.913, 11.847, 3.122], [4.033, 10.001, 10.704], [10.949, 11.562, 7.629], [4.589, 1.525, 12.463], [13.009, 4.819, 12.972], [0.714, 1.318, 4.164], [6.208, 3.485, 2.898], [0.362, 6.826, 5.283], [10.861, 4.784, 5.811], [9.452, 1.157, 8.08], [3.875, 9.966, 6.772], [5.763, 2.029, 9.28], [7.587, 8.027, 2.665], [0.627, 7.792, 1.872], [5.357, 1.2, 2.712], [3.556, 10.205, 1.446], [4.409, 4.854, 10.731], [1.567, 4.885, 13.261], [1.791, 12.531, 12.377], [7.799, 12.879, 10.32], [8.5, 6.487, 9.86], [2.266, 13.138, 6.993], [8.088, 7.718, 6.321], [8.641, 10.825, 4.835], [0.526, 10.021, 8.882], [7.645, 13.126, 13.819], [0.903, 5.858, 9.711], [11.427, 7.781, 7.521], [13.855, 10.282, 5.334], [11.955, 7.8, 10.965], [6.307, 13.005, 6.632], [4.854, 6.165, 5.189], [4.033, 2.526, 5.835], [11.642, 12.415, 9.752], [1.508, 2.049, 10.531], [0.69, 8.587, 13.612], [2.791, 4.32, 2.693], [12.534, 1.556, 5.312], [10.022, 5.279, 12.859], [13.234, 11.651, 1.502], [10.781, 1.078, 11.809]], "Si": [[8.968, 8.594, 4.397], [12.757, 5.619, 10.81], [7.122, 5.898, 5.336], [9.835, 7.121, 11.527], [11.906, 6.831, 5.507], [9.864, 13.799, 10.001], [4.433, 4.102, 4.238], [11.557, 3.33, 4.158]]}}, "run_times": ["a learned potential's quench at 0.5 K/ps in LAMMPS, 4 melts to a run, 4 runs (400 atoms): 5,060 to 5,116 s each on 4 vCPUs (AMD EPYC).", "a learned potential's quench of 6 small cells in LAMMPS (80 atoms): 242 s on 4 vCPUs (AMD EPYC).", "r²SCAN-D3 relaxation, 6 runs (80 atoms): 177 to 484 s each on 16 vCPUs (AMD EPYC, Intel Xeon).", "r²SCAN-D3 single point, 6 runs (80 atoms): 11 to 23 s each on 16 vCPUs (AMD EPYC, Intel Xeon).", "HSE06 single point, 6 runs (80 atoms): 39 to 93 s each on 16 vCPUs (AMD EPYC, Intel Xeon)."]}